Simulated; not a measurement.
{"formula": "Ba3Sc2Ge4O14", "space_group": "C2", "property": "effective masses", "method": {"name": "r²SCAN without spin–orbit coupling or phonons, as the bare bands' conductivity masses, averaged over each edge's carriers at 300 K", "program": "The DFT code and BoltzTraP2 26.3.1", "known_error": "We have no test on bands as narrow as its holes', whose masses depend strongly on the functional, and whose real carriers often hop as small polarons, while in our tests the electrons' masses of 12 semiconductors were 8% off HSE06's."}, "notes": ["A carrier's mass is the harmonic mean over directions.", "The distance to the next band is the least at one k-point, among the states within 0.1 eV of the edge.", "A density-of-states mass gives the effective density of states at 300 K, and can lie under the conductivity mass where a band isn't parabolic.", "Coordinates of k are in the reciprocal axes of the conventional cell.", "The remaining notes are on the crystal's structure and ground state.", "The gap in r²SCAN is typically 20 to 30% too narrow, by our tests."], "structure": {"cell": {"a": 15.1, "b": 8.331, "c": 5.438, "beta": 91.66}, "sites": [["Ba", "2a", 0, 0, 0], ["Ba", "4c", 0.209, 0.6665, 0.9862], ["Sc", "2a", 0, 0.4537, 0], ["Sc", "2b", 0, 0.6641, 0.5], ["Ge", "4c", 0.1258, 0.3338, 0.4705], ["Ge", "4c", 0.1683, 0.9588, 0.5112], ["O", "4c", 0.0612, 0.2683, 0.224], ["O", "4c", 0.0673, 0.6162, 0.199], ["O", "4c", 0.0881, 0.8417, 0.6478], ["O", "4c", 0.0917, 0.4733, 0.687], ["O", "4c", 0.1575, 0.156, 0.6421], ["O", "4c", 0.1746, 0.9543, 0.1981], ["O", "4c", 0.2288, 0.3985, 0.3406]], "relaxed_in": "r²SCAN", "starting_structure": "a guess, made by putting other elements into another crystal's structure, and relaxing or resizing it with learned potentials"}, "values": {"electron_mass_mₑ": 0.48, "electron_masses_by_direction_mₑ": {"at 27° from c": 0.52, "across that direction": 0.46}, "electron_density_of_states_mass_mₑ": 0.47, "effective_density_of_conduction_states_at_300_K_per_cm3": 8.1e+18, "conduction_bottom_at": "Γ", "distance_to_the_next_conduction_band_eV": 1.63, "hole_mass_mₑ": 20, "hole_masses_by_direction_mₑ": {"along b": 16, "along c": 17, "normal to the bc plane": 40}, "hole_density_of_states_mass_mₑ": 13, "effective_density_of_valence_states_at_300_K_per_cm3": 1.2e+21, "valence_top_at": "near k = (0, 0.42, 0)", "distance_to_the_next_valence_band_eV": 0.22}, "ground_state": {"method": "r²SCAN", "program": "dft", "energy_above_hull_meV_per_atom": 1, "magnetic_order": "none"}, "run_times": {"this_property": ["r²SCAN single point with band energies, 5 runs (23 atoms, 30 k-points): from 20 s (bands at 48 k-points) to 72 s (bands at 320 k-points) on 16 vCPUs (AMD EPYC), summing to 3.7 min.", "r²SCAN single point with band energies (23 atoms, 30 k-points, bands at 5 k-points): 25 s on 4 vCPUs (AMD EPYC).", "BoltzTraP2, band interpolation and Boltzmann transport (23 atoms, 4 bands, 245 irreducible k-points): 10 s on 4 vCPUs (AMD EPYC).", "Together these used 61 vCPU-minutes."]}}